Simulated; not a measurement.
{"property": "how strain changes a point defect's energies", "host": "β-Si3N4", "formula": "Si3N4", "defect": "B on a site of Si paired with Si on a site of N", "symbol": "B_Si–Si_N", "method": "Plane-wave PAW DFT, in a supercell of 168 sites with one k-point away from Γ, Gaussian smearing of 0.01 eV and no symmetry, at 0 K and without vibrations, dispersion or spin–orbit coupling. Each charge starts from its own lowest site, structure and spin, which a search of many sites, rebonded shapes and random moves had found in r²SCAN and HSE06, without strain and with an older build. HSE06 relaxed the atoms to 0.005 eV/Å without strain, and to 0.01 at each strain of the series. DD-r²SCAN and r²SCAN each moved the atoms again, without strain. Each method has its own lattice and elastic constants, and its cutoff's middle is 510 eV in HSE06, 570 eV in DD-r²SCAN and 570 eV in r²SCAN. DD-r²SCAN is a dielectric-dependent global hybrid on r²SCAN, whose 24.8% of exact exchange is the inverse of r²SCAN's optical permittivity. Each relaxed cell was searched for lower electronic states, with an open shell's net spin held. A strained one starts from the unstrained structure and magnetic order, so another form may come lower under strain. Dipoles come from the stress less the perfect supercell's, averaged over the defect's own symmetry. Charged formation energies have Kumagai and Oba's correction, with r²SCAN's static permittivity and its slope in the strain. Their dipoles take the band edge's own slope, in place of the program's estimated offset.", "known_error": "Against measurements, and as a share of their mean size, HSE06 missed the volumes of 12 dopants in Si, Ge, GaAs and diamond by 20% on average, the pressure shifts of 16 levels in Si, Ge, GaAs and InP by 19%, and the traceless dipoles of 6 defects in Si and diamond by 26%, with every clear sign right. Most of those levels' shifts are largely the band's own. No other host was checked, and so no oxide or nitride.", "definitions": "Strain and stress are positive in tension. The conventional cell's a lies along x and its b in the plane of x and y, and tensors are listed as xx, yy, zz, yz, xz and xy. The elastic dipole is minus the formation energy's slope in the strain, with the atoms' chemical potentials fixed. The relaxation volume is that energy's slope in the pressure, where 1 Å³ is 6.24 meV/GPa. It's the crystal's change of volume at a fixed number of sites. An atom's listed neighbours are only its nearest, and may leave out bonds that are over about a tenth longer. A charged defect's values depend on where its electrons go, and have the Fermi level tied to the valence band's top unless they name the conduction band. Where a strain splits either edge, dipoles and slopes take its mean, while the series takes the highest valence state and the lowest conduction one. Under biaxial strain the crystal is a film on the named plane with a free face, and under uniaxial stress a bar along the named direction with free sides, both by linear elasticity. Slopes are for the printed orientation under each equivalent plane or direction. The series takes at each sign the one that lowers the energy most, as if the defect could turn. Each charge is oriented and turned by itself, so the difference of two charges' printed slopes needn't be a level's. The values hold only for the printed form and its copies under the host's symmetry. Any form on an unlike site or along an unlike bond wasn't strained, though it can lie close in energy and have slopes of the other sign.", "notes": ["By the search it can also take the charge -2 and 0, at which it wasn't strained.", "All the methods share a supercell and k-point that needn't have the host's symmetry. Where an unpaired electron has nearly equal orbitals to choose from, that can pick one or turn the dipole."], "host_crystal": {"space_group": "P6_3/m", "a_b_c_Å": {"HSE06": [7.598, 7.598, 2.903], "DD-r²SCAN": [7.566, 7.566, 2.892], "r²SCAN": [7.605, 7.605, 2.906]}, "volume_per_atom_Å3": {"HSE06": 10.36, "DD-r²SCAN": 10.24, "r²SCAN": 10.4}, "bulk_modulus_GPa": {"HSE06": 257, "DD-r²SCAN": 269, "r²SCAN": 254}, "elastic_constants_in_HSE06_GPa": {"C11": 439, "C12": 199, "C13": 116, "C33": 571, "C44": 109, "C66": 120}, "band_gap_eV": {"HSE06": 5.78, "DD-r²SCAN": 7.01, "r²SCAN": 4.99}, "gap_under_pressure_meV_per_GPa": {"HSE06": 13.8, "DD-r²SCAN": 14.1, "r²SCAN": 14.4}, "dipole_to_add_per_unit_charge_for_the_conduction_band_in_HSE06_eV": [-4.3, -4.3, 21.1, 0.0, 0.0, 0.0]}, "states": [{"charge": 2, "net_spin_μB": 0, "structure_in_HSE06": {"point_group_within_0.1_Å": "1", "in_words": "One B has 3 N at 1.43 to 1.57 Å, and lies 0.77 Å from a site of Si, which in the perfect crystal has 4 neighbours at a mean 1.73 Å. One Si lies between the sites, with 2 N at 1.87 to 2.00 Å and 2 Si at 2.23 to 2.32 Å. A site of N, which in the perfect crystal has 3 neighbours at a mean 1.73 Å, is empty, with 1 Si at 1.90 Å, 1 Si at 2.10 Å and 1 B at 2.48 Å from its middle. The host's other largest moves are Si by 0.39 Å and N by 0.34 Å.", "nearest_atoms_Å": ["B 1.35 0.78 -0.31", "Si -0.50 -0.41 0.52", "N 0.72 2.06 -0.24", "N 1.63 0.04 -1.54", "N 1.41 -0.05 1.01", "N -0.85 -0.37 2.36", "Si -2.33 0.83 -0.19", "Si -1.01 -2.46 -0.17"]}, "Bader_charges_and_volumes_in_HSE06": "B +2.24 e and 2.2 Å³; Si +0.41 e and 14.6 Å³; the perfect host's N -2.39 e and 15.7 Å³; the perfect host's Si +3.19 e and 3.2 Å³", "elastic_dipole_eV": {"HSE06": [5.9, 24.5, -9.8, -0.9, -4.0, 0.1], "DD-r²SCAN": [6.2, 25.6, -10.0, -1.0, -4.3, 0.1], "r²SCAN": [6.4, 24.6, -9.5, -0.8, -3.9, 0.0]}, "relaxation_volume_Å3": {"HSE06": 4.7, "DD-r²SCAN": 4.7, "r²SCAN": 4.9}, "relaxation_volume_with_the_Fermi_level_at_the_conduction_band_Å3": {"HSE06": 9.1, "DD-r²SCAN": 9.2, "r²SCAN": 9.5}, "slopes_of_the_formation_energy": {"meV_per_%_of_biaxial_strain": {"(0 0 1)": {"HSE06": -344, "DD-r²SCAN": -358, "r²SCAN": -349}}, "meV_per_%_of_strain_under_uniaxial_stress": {"[1 0 0]": {"HSE06": 33, "DD-r²SCAN": 35, "r²SCAN": 29}, "[1 1 0]": {"HSE06": -166, "DD-r²SCAN": -173, "r²SCAN": -165}, "[0 1 0]": {"HSE06": -164, "DD-r²SCAN": -171, "r²SCAN": -166}}}}, {"charge": 1, "net_spin_μB": 1, "structure_in_HSE06": {"point_group_within_0.04_Å": "1", "in_words": "One B has 3 N at 1.51 to 1.55 Å, and lies 0.56 Å from a site of Si, which in the perfect crystal has 4 neighbours at a mean 1.73 Å. One Si has 1 N at 1.94 Å, 1 B at 2.17 Å and 2 Si at 2.21 Å, and lies 0.56 Å from a site of N, which in the perfect crystal has 3 neighbours at a mean 1.73 Å. The host's other largest moves are N by 0.43 Å, Si by 0.35 Å and Si by 0.32 Å. The largest moments, in μB, are 0.31 on Si, 0.12 on B, 0.12 on N and 0.11 on N.", "nearest_atoms_Å": ["B 0.94 0.47 -0.27", "Si -0.94 -0.46 0.27", "N 0.43 1.88 -0.27", "N 1.38 -0.15 -1.58", "N 1.44 -0.12 1.07", "N -1.09 -0.49 2.20", "Si -1.28 -2.58 -0.25", "Si -2.75 0.71 -0.26"]}, "elastic_dipole_eV": {"HSE06": [18.0, 21.6, -11.5, 1.5, 0.7, -0.3], "DD-r²SCAN": [19.0, 22.7, -11.7, 1.5, 0.6, -0.3], "r²SCAN": [18.3, 21.9, -11.2, 1.5, 0.6, -0.3]}, "relaxation_volume_Å3": {"HSE06": 6.3, "DD-r²SCAN": 6.4, "r²SCAN": 6.6}, "relaxation_volume_with_the_Fermi_level_at_the_conduction_band_Å3": {"HSE06": 8.6, "DD-r²SCAN": 8.7, "r²SCAN": 8.9}, "slopes_of_the_formation_energy": {"meV_per_%_of_biaxial_strain": {"(0 0 1)": {"HSE06": -443, "DD-r²SCAN": -464, "r²SCAN": -446}}, "meV_per_%_of_strain_under_uniaxial_stress": {"[1 0 0]": {"HSE06": -102, "DD-r²SCAN": -107, "r²SCAN": -103}, "[1 1 0]": {"HSE06": -137, "DD-r²SCAN": -143, "r²SCAN": -138}, "[0 1 0]": {"HSE06": -144, "DD-r²SCAN": -151, "r²SCAN": -146}}}}], "levels": [{"transition": "(+2/+1)", "above_the_valence_band_eV": {"HSE06": 1.52, "DD-r²SCAN": 2.03, "r²SCAN": 0.84}, "growth_of_its_distance_from_the_valence_band_meV_per_GPa": {"HSE06": 10, "DD-r²SCAN": 11, "r²SCAN": 10}, "growth_of_its_distance_from_the_conduction_band_meV_per_GPa": {"HSE06": 3, "DD-r²SCAN": 3, "r²SCAN": 4}}], "agreement_of_the_methods": "Each of the defect's volumes and slopes has 3 methods. Of the 13 that aren't close to zero, they agree on every sign, and their range is a median 4% of the largest size. They agree on the order of the charges' volumes.", "series_in_HSE06": {"hydrostatic_pressure": {"volume_change_%": [-1.5, 0.0, 1.5], "pressure_GPa": [3.96, 0.0, -3.74], "band_gap_eV": [5.837, 5.784, 5.731], "charge_+2": {"change_in_formation_energy_meV": [110, 0, -118], "the_same_at_the_conduction_band_meV": [216, 0, -224], "mean_distance_from_B_to_its_3_nearest_N_Å": [1.48, 1.486, 1.492], "mean_distance_from_Si_to_its_2_nearest_N_Å": [1.929, 1.936, 1.943]}, "charge_+1": {"change_in_formation_energy_meV": [150, 0, -155], "the_same_at_the_conduction_band_meV": [203, 0, -208], "mean_distance_from_B_to_its_3_nearest_N_Å": [1.516, 1.523, 1.53], "mean_distance_from_Si_to_its_1_nearest_N_Å": [1.938, 1.941, 1.944]}, "(+2/+1)_above_the_valence_band_eV": [1.564, 1.524, 1.487]}, "biaxial_strain_on_(0 0 1)": {"strain_%": [-2.0, -1.0, 0.0, 1.0, 2.0], "stress_GPa": [-12.24, -6.02, 0.0, 5.8, 11.34], "volume_change_per_unit_strain": 1.59, "band_gap_eV": [5.433, 5.61, 5.784, 5.918, 5.763], "rise_of_the_valence_top_beyond_its_mean_slope_meV": [2, 1, 0, 1, 4], "charge_+2": {"change_in_formation_energy_meV": [622, 329, 0, -364, -760], "the_same_at_the_conduction_band_meV": [-80, -19, 0, -96, -801], "mean_distance_from_B_to_its_3_nearest_N_Å": [1.479, 1.483, 1.486, 1.49, 1.493], "mean_distance_from_Si_to_its_2_nearest_N_Å": [1.903, 1.919, 1.936, 1.954, 1.973]}, "charge_+1": {"change_in_formation_energy_meV": [829, 430, 0, -458, -940], "the_same_at_the_conduction_band_meV": [478, 256, 0, -323, -961], "mean_distance_from_B_to_its_3_nearest_N_Å": [1.514, 1.519, 1.523, 1.527, 1.53], "mean_distance_from_Si_to_its_1_nearest_N_Å": [1.931, 1.937, 1.941, 1.944, 1.943]}, "(+2/+1)_above_the_valence_band_eV": [1.731, 1.624, 1.524, 1.43, 1.343]}, "uniaxial_stress_along_[1 0 0]_unless_another_is_named": {"strain_%": [-1.0, 0.0, 1.0], "stress_GPa": [-3.38, 0.0, 3.43], "volume_change_per_unit_strain": 0.46, "band_gap_eV": [5.732, 5.784, 5.831], "charge_+2": {"direction": ["[1 0 0]", null, "[1 1 0]"], "change_in_formation_energy_meV": [-38, 0, -174], "the_same_at_the_conduction_band_meV": [-141, 0, -79], "mean_distance_from_B_to_its_3_nearest_N_Å": [1.486, 1.486, 1.486], "mean_distance_from_Si_to_its_2_nearest_N_Å": [1.921, 1.936, 1.932]}, "charge_+1": {"direction": ["[1 0 0]", null, "[0 1 0]"], "change_in_formation_energy_meV": [96, 0, -146], "the_same_at_the_conduction_band_meV": [44, 0, -99], "mean_distance_from_B_to_its_3_nearest_N_Å": [1.523, 1.523, 1.528], "mean_distance_from_Si_to_its_1_nearest_N_Å": [1.941, 1.941, 1.942]}, "(+2/+1)_above_the_valence_band_eV": [1.657, 1.524, 1.552]}}, "run_times": ["HSE06 relaxation and search for lower states of the perfect supercell, in the DFT code (168 atoms): 25 s on one H200.", "HSE06 relaxation and search for lower states, in the DFT code, 2 runs (168 atoms): 29 to 30 s each on one H100.", "HSE06 relaxations and searches for lower states under strain of the perfect supercell, in the DFT code, 4 runs (168 atoms): 36 to 72 s each on one H200.", "HSE06 relaxations and searches for lower states under strain of the perfect supercell, in the DFT code (168 atoms): 38 s on one H100.", "HSE06 relaxations and searches for lower states under strain, in the DFT code, 2 runs (168 atoms): 130 to 154 s each on one H100.", "DD-r²SCAN relaxation and search for lower states of the perfect supercell, in the DFT code (168 atoms): 33 s on one H100.", "DD-r²SCAN relaxation and search for lower states, in the DFT code, 2 runs (168 atoms): 42 to 43 s each on one H100.", "r²SCAN relaxation and search for lower states of the perfect supercell, in the DFT code (168 atoms): 95 s on 8 vCPUs (AMD EPYC).", "r²SCAN relaxation and search for lower states, in the DFT code, 2 runs (168 atoms): 189 to 484 s each on 8 vCPUs (Intel Xeon)."]}